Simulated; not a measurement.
{"series": "Ordered monolayers: R = 1H,1H,2H,2H-perfluorodecyl; bare AlN(10-10); 2.59 molecules per nm²", "what_changes": "the head", "about": "These values are gathered from the members' own records, and the series may have further members that aren't given here. A pair of members is compared in the methods that have both. The methods disagree on it if two put it in opposite orders, each by more than any stated margin, and it's otherwise too close to tell if one is within that margin. Signs are counted likewise. A percentage is null where the mean size is within the margin. Agreement between methods doesn't show that they're right.", "quantities": [{"quantity": "the energy of the equation, per molecule, in eV", "methods_and_checks": ["Plane-wave PAW DFT in VASP 6.6.1, at 0 K with no vibrations. rev-vdW-DF2 relaxed the structures, and r²SCAN+rVV10, optB88-vdW and BEEF-vdW are single points on those. These calculations missed our marks against measured monolayers, as their changes of work function are off by 69 to 87%, mostly too negative, and their energies are unchecked. A second, harder search of 55 random layers found a packing over 0.1 eV lower for 3 of them, by up to 0.3 eV (16%). It moved their changes of work function, which depend strongly on the packing, by about 0.14 eV (12%) on average, and by up to 1.6 eV."], "members": [{"member": "R–NH₂ → RNH₂*", "note": "Protons moved as it relaxed. In each cell the molecules have given 2 to the face, where by the equation they give none. The values are of the relaxed structure.", "rev-vdW-DF2": -3.31, "r²SCAN+rVV10": -3.64, "optB88-vdW": -3.86, "BEEF-vdW": -3.18}, {"member": "R–OH → RO* + H*", "rev-vdW-DF2": -3.93, "r²SCAN+rVV10": -4.3, "optB88-vdW": -4.48, "BEEF-vdW": -3.85}, {"member": "R–PO(OH)₂ → RPO₃H* + H*", "note": "Protons moved as it relaxed. In each cell the molecules have given 4 to the face, where by the equation they give 2. The values are of the relaxed structure.", "rev-vdW-DF2": -6.99, "r²SCAN+rVV10": -7.52, "optB88-vdW": -7.63, "BEEF-vdW": -6.9}, {"member": "R–SH → RS* + H*", "note": "Another packing fell 1.28 eV a molecule lower in rev-vdW-DF2, as its C–F and C–H bond parted, so this layer may not last.", "rev-vdW-DF2": -3.64, "r²SCAN+rVV10": -3.98, "optB88-vdW": -4.15, "BEEF-vdW": -3.49}, {"member": "R–SO₃H → RSO₃* + H*", "rev-vdW-DF2": -5.54, "r²SCAN+rVV10": -6.03, "optB88-vdW": -6.17, "BEEF-vdW": -5.44}], "agreement": {"margin": 0.1, "all methods": {"on_each_member's_sign": {"agree": 5, "disagree": 0}, "on_each_pair's_order": {"agree": 10, "disagree": 0}}, "r²SCAN+rVV10 against rev-vdW-DF2": {"on_each_member's_sign": {"agree": 5, "disagree": 0}, "on_each_pair's_order": {"agree": 10, "disagree": 0}, "mean_difference": -0.412, "mean_absolute_difference_as_percent_of_the_mean_size": 8.8, "mean_absolute_difference_in_changes_between_members_as_percent_of_their_mean_size": 5.9}, "optB88-vdW against rev-vdW-DF2": {"on_each_member's_sign": {"agree": 5, "disagree": 0}, "on_each_pair's_order": {"agree": 10, "disagree": 0}, "mean_difference": -0.576, "mean_absolute_difference_as_percent_of_the_mean_size": 12.3, "mean_absolute_difference_in_changes_between_members_as_percent_of_their_mean_size": 3.7}, "BEEF-vdW against rev-vdW-DF2": {"on_each_member's_sign": {"agree": 5, "disagree": 0}, "on_each_pair's_order": {"agree": 10, "disagree": 0}, "mean_difference": 0.11, "mean_absolute_difference_as_percent_of_the_mean_size": 2.3, "mean_absolute_difference_in_changes_between_members_as_percent_of_their_mean_size": 1.9}}}, {"quantity": "the change of work function, in eV", "methods_and_checks": ["Plane-wave PAW DFT in VASP 6.6.1, at 0 K with no vibrations. rev-vdW-DF2 relaxed the structures, and r²SCAN+rVV10, optB88-vdW and BEEF-vdW are single points on those. These calculations missed our marks against measured monolayers, as their changes of work function are off by 69 to 87%, mostly too negative, and their energies are unchecked. A second, harder search of 55 random layers found a packing over 0.1 eV lower for 3 of them, by up to 0.3 eV (16%). It moved their changes of work function, which depend strongly on the packing, by about 0.14 eV (12%) on average, and by up to 1.6 eV."], "members": [{"member": "R–NH₂ → RNH₂*", "note": "Protons moved as it relaxed. In each cell the molecules have given 2 to the face, where by the equation they give none. The values are of the relaxed structure.", "rev-vdW-DF2": -0.57, "r²SCAN+rVV10": -0.52, "optB88-vdW": -0.56, "BEEF-vdW": -0.47}, {"member": "R–OH → RO* + H*", "rev-vdW-DF2": -0.65, "r²SCAN+rVV10": -0.62, "optB88-vdW": -0.66, "BEEF-vdW": -0.56}, {"member": "R–PO(OH)₂ → RPO₃H* + H*", "note": "Protons moved as it relaxed. In each cell the molecules have given 4 to the face, where by the equation they give 2. The values are of the relaxed structure.", "rev-vdW-DF2": 2.19, "r²SCAN+rVV10": 2.31, "optB88-vdW": 2.22, "BEEF-vdW": 2.36}, {"member": "R–SH → RS* + H*", "note": "Another packing fell 1.28 eV a molecule lower in rev-vdW-DF2, as its C–F and C–H bond parted, so this layer may not last.", "rev-vdW-DF2": -0.05, "r²SCAN+rVV10": 0.0, "optB88-vdW": -0.04, "BEEF-vdW": 0.04}, {"member": "R–SO₃H → RSO₃* + H*", "rev-vdW-DF2": 0.23, "r²SCAN+rVV10": 0.28, "optB88-vdW": 0.23, "BEEF-vdW": 0.32}], "agreement": {"margin": 0.3, "all methods": {"on_each_member's_sign": {"agree": 3, "disagree": 0, "too_close_to_tell": 2}, "on_each_pair's_order": {"agree": 8, "disagree": 0, "too_close_to_tell": 2}}, "r²SCAN+rVV10 against rev-vdW-DF2": {"on_each_member's_sign": {"agree": 3, "disagree": 0, "too_close_to_tell": 2}, "on_each_pair's_order": {"agree": 8, "disagree": 0, "too_close_to_tell": 2}, "mean_difference": 0.06, "mean_absolute_difference_as_percent_of_the_mean_size": 8.1, "mean_absolute_difference_in_changes_between_members_as_percent_of_their_mean_size": 2.8}, "optB88-vdW against rev-vdW-DF2": {"on_each_member's_sign": {"agree": 3, "disagree": 0, "too_close_to_tell": 2}, "on_each_pair's_order": {"agree": 8, "disagree": 0, "too_close_to_tell": 2}, "mean_difference": 0.008, "mean_absolute_difference_as_percent_of_the_mean_size": 1.6, "mean_absolute_difference_in_changes_between_members_as_percent_of_their_mean_size": 1.4}, "BEEF-vdW against rev-vdW-DF2": {"on_each_member's_sign": {"agree": 3, "disagree": 0, "too_close_to_tell": 2}, "on_each_pair's_order": {"agree": 8, "disagree": 0, "too_close_to_tell": 2}, "mean_difference": 0.108, "mean_absolute_difference_as_percent_of_the_mean_size": 14.6, "mean_absolute_difference_in_changes_between_members_as_percent_of_their_mean_size": 2.6}}}]}